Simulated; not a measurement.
{"property": "cleavage with guests", "host": "Al", "host_structure": "fcc", "plane": "(1 1 1)", "guest": "Au on Al sites", "coverage": "3.63 per nm², which is 1 in 4 of the plane's own cells", "series": ["The cleavage of fcc Al on (1 1 1), with guests on Al sites, 1 in 4 cells", "The cleavage of fcc Al on (1 1 1), with Au on Al sites"], "definition": "The guests lie in an ordered sheet at the cut. The work of separation is the energy to part the crystal at a cut, per unit area, and so is the sum of the two new faces' energies. The rigid one moves the two sides apart with no atom relaxed, and the traction is its slope with the opening. The relaxed work's change for each guest is the guest's energy on the new face less that in the crystal, which is the segregation energy in Rice and Wang's theory of embrittlement. A negative one weakens the crystal. The number of guests is fixed, as in a fast fracture, and every cell is neutral. The relaxed work takes them from their lowest form in the crystal to their lowest on a face, and the rigid one parts the crystal as it has relaxed around them. The rigid values are those of one cut. The cut one layer further along, or one that leaves the guests on the other half, can be weaker. Other defects of the same atoms in the crystal, such as an interstitial guest beside a vacancy, weren't searched, and may be lower. The z axis is the plane's normal, so a slab's upper face is (1 1 1).", "method": "r²SCAN in VASP 6.6.1 (a patched build), on 28 sites that are 16.1 Å thick, in a cell of 5.64 × 5.64 Å at 60°, with about 12.5 Å of vacuum once they're apart. The learned potential PET-MAD ranked the plane's cuts, of which r²SCAN's lowest was taken, and searched the clean faces for a reconstruction in this cell. It then relaxed the guest from the faces' outermost Al sites, and from each sort of Al site in the crystal, in 22 relaxations. r²SCAN relaxed the lowest forms, and every value and structure here is DFT's. In the crystal the plane's lattice and the cell's lean were held, and its height relaxed on the coarser mesh, so the traction at no opening isn't quite zero. The guest was given no moment of its own in its relaxations. Proposed forms in which a layer peels off, or a whole dense plane of a clean face slides onto other sites, were left out, since in a metastable crystal they begin another phase. The slab's middle, with 4 of its atoms, was held as in the crystal. The rest was relaxed on 48 k-points, and the energy is on 121 k-points, with Methfessel–Paxton smearing of 0.4 eV and, where its faces differ, a dipole correction. A relaxation had that only if the slab has a gap and its two vacuum levels differ by over 1 eV. The closed cell has the same points in the plane, and its cut was opened by lengthening its third vector, with fewer points along that as it opens, which can move the curve's tail by up to 3% of the work. All values are from plane waves to 600 eV and the PAW datasets Al and Au_sv_GW. Stresses were corrected for the basis's Pulay stress. The clean cells were run without spin. PBEsol, RPBE and r²SCAN+rVV10 repeated the key energies, and the traction at r²SCAN's peak, as single points on its structures, strained to their own lattices, but for r²SCAN+rVV10, which is on r²SCAN's. The other functionals had the starting moments of r²SCAN's magnetic states, and tried no others. Bader's charges are from critic2. Neighbours are listed out to 3.44 Å, or to 1.22 times the nearest one's distance if that is more, and gaps are those on the k-mesh. There is no spin–orbit coupling, zero-point motion or temperature.", "known_errors": "On the cases calculated so far, the main method missed its check against published measurements, most of them taken from abstracts or at second hand: against solutes' measured enthalpies of segregation to elements' surfaces, the sign was right in 63 of 69. The size was off by 85% (0.33 eV) at the median of 30, and typically 1.7 times the measured one, and the order was right in 87% of the pairs whose measurements differ by over 30%. In a few tests, a finer k-mesh, a thicker slab or single points in a second code, our DFT code, moved a guest's change in the relaxed work by about 0.01 eV, or under 1% of its cell's work. A harder search of 9 random cases moved none by over 0.01 eV. Those forms are included, but a face, or a guest on a site, may have a lower one too. The changes in the rigid work and the traction depend far more on the guest's form, and on how it lies to the cut: with N in AlN, two equally low forms give the first as 0.0 and −1.0 eV. ", "change_in_the_relaxed_work_eV_per_guest": {"r2SCAN": -0.28, "PBEsol": -0.17, "RPBE": -0.27, "r2SCAN+rVV10": -0.22}, "agreement_on_that_change": "The methods agree on the sign. They span 0.11 eV, or 47% of their mean size.", "change_in_the_relaxed_work_percent": {"r2SCAN": -8.5, "PBEsol": -4.9, "RPBE": -10.0, "r2SCAN+rVV10": -5.9}, "change_in_the_rigid_work_eV_per_guest": {"r2SCAN": -0.26, "PBEsol": -0.14, "RPBE": -0.26, "r2SCAN+rVV10": -0.21}, "change_in_the_peak_traction_percent": {"r2SCAN": -7.0, "PBEsol": -1.2, "RPBE": -6.5, "r2SCAN+rVV10": -5.7}, "agreement_on_the_traction's_change": "A method is within 1.5 percentage points of zero, so the sign is unsure. The methods span 5.8 percentage points, or 114% of their mean size.", "relaxed_work_of_separation_J_per_m2": {"with_guests": {"r2SCAN": 1.729, "PBEsol": 1.859, "RPBE": 1.363, "r2SCAN+rVV10": 2.07}, "clean": {"r2SCAN": 1.89, "PBEsol": 1.954, "RPBE": 1.514, "r2SCAN+rVV10": 2.2}}, "peak_traction_GPa": {"with_guests": {"r2SCAN": 12.7, "PBEsol": 12.0, "RPBE": 10.1, "r2SCAN+rVV10": 13.2}, "clean": {"r2SCAN": 13.6, "PBEsol": 12.1, "RPBE": 10.8, "r2SCAN+rVV10": 14.0}}, "cut": {"bonds_broken_in_the_cell": "12 Al–Al of 2.82 Å", "outermost_atoms": "4 Al on both faces", "gap_between_its_atomic_planes_ang": 2.3}, "perfect_crystal_r2SCAN": {"space_group": "Fm-3m (225)", "conventional_cell_to_which_the_indices_refer": {"a_ang": 3.988}, "atoms": [{"element": "Al", "neighbours_ang": "12 Al at 2.820", "bader_charge_e": 0.0}]}, "guest_in_the_crystal_r2SCAN": {"distance_from_the_cut's_middle_ang": 1.15, "neighbours_ang": "12 Al at 2.824", "bader_charge_e": -2.32, "expansion_along_the_normal_ang": 0.01, "starts_on_the_coarser_mesh": [{"start": "one of the search's", "ended": "as the one given"}], "structure": {"cell_ang": [[5.64, 0.0, 0.0], [2.82, 4.884, 0.0], [-2.82, -1.628, 16.124]], "atoms_ang": ["Al 1.410 0.814 1.157", "Al 2.822 1.629 3.444", "Al 4.230 2.442 5.761", "Al 5.639 3.256 8.058", "Al 7.050 4.070 10.354", "Al 8.447 4.877 12.671", "Al 2.807 3.264 1.150", "Al 4.230 4.069 3.444", "Al 5.639 4.885 5.762", "Al 7.050 5.700 8.058", "Al 8.462 6.512 10.376", "Al 9.870 7.342 12.671", "Al 11.280 8.141 14.972", "Al 4.230 0.799 1.150", "Al 5.638 1.629 3.444", "Al 7.050 2.441 5.762", "Al 8.461 3.256 8.058", "Al 9.870 4.072 10.376", "Al 11.293 4.877 12.671", "Al 12.690 5.699 14.972", "Al 5.653 3.264 1.150", "Al 7.050 4.070 3.467", "Al 8.461 4.885 5.762", "Al 9.870 5.699 8.060", "Al 11.279 6.512 10.376", "Al 12.690 7.327 12.664", "Al 14.100 8.141 14.972", "Au 9.870 5.699 14.972"]}}, "guest_on_a_face_r2SCAN": {"face": "upper", "height_over_the_host's_outermost_atom_ang": -0.1, "neighbours_ang": "3 Al at 2.777, 6 Al at 2.822", "bader_charge_e": -1.95, "work_function_eV": {"upper_face": 4.14, "lower_face": 4.07}, "starts_on_the_coarser_mesh": [{"start": "one of the search's", "ended": "as the one given"}], "structure": {"cell_ang": [[5.64, 0.0, 0.0], [2.82, 4.884, 0.0], [0.0, 0.0, 26.3]], "atoms_ang": ["Al 1.407 0.812 6.201", "Al 2.817 1.626 8.534", "Al 4.227 2.441 10.844", "Al 5.637 3.255 13.158", "Al 7.047 4.069 15.470", "Al 8.442 4.874 17.778", "Al 2.818 3.254 6.203", "Al 4.227 4.069 8.534", "Al 5.638 4.882 10.846", "Al 7.047 5.697 13.158", "Al 8.458 6.510 15.492", "Al 9.867 7.342 17.778", "Al 11.283 8.136 20.119", "Al 4.227 0.813 6.203", "Al 5.637 1.626 8.534", "Al 7.047 2.442 10.846", "Al 8.457 3.255 13.158", "Al 9.867 4.070 15.492", "Al 11.292 4.874 17.778", "Al 12.687 5.704 20.119", "Al 5.636 3.254 6.203", "Al 7.047 4.069 8.532", "Al 8.456 4.882 10.846", "Al 9.867 5.697 13.158", "Al 11.276 6.510 15.492", "Al 12.687 7.325 17.765", "Al 14.091 8.136 20.119", "Au 9.867 5.697 20.015"]}}, "clean_slab_r2SCAN": {"work_function_eV": 4.08, "largest_move_from_the_crystal's_sites_ang": 0.04}, "rigid_opening_with_guests_r2SCAN": {"columns": ["opening_ang", "energy_J_per_m2", "traction_GPa"], "rows": ["0 | 0.0 | -0.1", "0.25 | 0.156 | 10.5", "0.45 | 0.396 | 12.7", "0.65 | 0.645 | 11.9", "0.9 | 0.911 | 9.32", "1.4 | 1.272 | 5.3", "2.2 | 1.553 | 2.26", "apart | 1.74 | –"]}, "rigid_opening_clean_r2SCAN": {"columns": ["opening_ang", "energy_J_per_m2", "traction_GPa"], "rows": ["0 | 0.0 | 0.33", "0.25 | 0.172 | 11.3", "0.45 | 0.427 | 13.6", "0.65 | 0.695 | 12.9", "0.9 | 0.986 | 10.3", "1.4 | 1.387 | 5.84", "2.2 | 1.692 | 2.41", "apart | 1.893 | –"]}, "run_times": ["r²SCAN relaxation of the crystal, in VASP (1 atoms): 97 s on 16 vCPUs (AMD EPYC).", "a search of cuts and their faces on the learned potential PET-MAD (7 atoms): 77 s on 16 vCPUs (AMD EPYC).", "r²SCAN relaxation of a slab, in VASP (7 atoms): 46 s on 16 vCPUs (AMD EPYC).", "r²SCAN relaxation of a slab, from a shake, in VASP (7 atoms): 198 s on 16 vCPUs (AMD EPYC).", "a search of faces in a wider cell on the learned potential PET-MAD (28 atoms): 206 s on 16 vCPUs (AMD EPYC).", "r²SCAN relaxation of a slab, in VASP, 2 runs (28 atoms): 111 to 181 s each on 32 vCPUs (AMD EPYC, Intel Xeon).", "r²SCAN relaxation of a slab, from a shake, in VASP (28 atoms): 769 s on 32 vCPUs (AMD EPYC).", "a search of a guest's sites on the learned potential PET-MAD (28 atoms): 57 s on 16 vCPUs (AMD EPYC).", "r²SCAN single point of the closed cell, in VASP, 3 runs (28 atoms): 97 to 372 s each on 32 vCPUs (AMD EPYC, Intel Xeon).", "r²SCAN single point of a slab, in VASP, 4 runs (28 atoms): 180 to 539 s each on 32 vCPUs (AMD EPYC, Intel Xeon).", "r²SCAN single point of a partly opened cut, in VASP, 12 runs (28 atoms): 197 to 540 s each on 32 vCPUs (AMD EPYC, Intel Xeon).", "PBEsol relaxation of the crystal, in VASP (1 atoms): 20 s on 16 vCPUs (AMD EPYC).", "PBEsol single point of the closed cell, in VASP, 2 runs (28 atoms): 165 to 222 s each on 32 vCPUs (AMD EPYC).", "PBEsol single point of a slab, in VASP, 4 runs (28 atoms): 73 to 128 s each on 32 vCPUs (AMD EPYC, Intel Xeon).", "PBEsol single point of a partly opened cut, in VASP, 2 runs (28 atoms): 100 to 175 s each on 32 vCPUs (AMD EPYC).", "RPBE relaxation of the crystal, in VASP (1 atoms): 23 s on 16 vCPUs (AMD EPYC).", "RPBE single point of the closed cell, in VASP, 2 runs (28 atoms): 101 to 152 s each on 32 vCPUs (AMD EPYC, Intel Xeon).", "RPBE single point of a slab, in VASP, 4 runs (28 atoms): 60 to 151 s each on 32 vCPUs (AMD EPYC, Intel Xeon).", "RPBE single point of a partly opened cut, in VASP, 2 runs (28 atoms): 137 to 144 s each on 32 vCPUs (AMD EPYC).", "r²SCAN+rVV10 single point of the closed cell, in VASP, 2 runs (28 atoms): 144 to 306 s each on 32 vCPUs (AMD EPYC, Intel Xeon).", "r²SCAN+rVV10 single point of a slab, in VASP, 4 runs (28 atoms): 183 to 501 s each on 32 vCPUs (AMD EPYC, Intel Xeon).", "r²SCAN+rVV10 single point of a partly opened cut, in VASP, 2 runs (28 atoms): 382 to 541 s each on 32 vCPUs (AMD EPYC, Intel Xeon).", "r²SCAN relaxation of the crystal with its guest, in VASP (28 atoms): 139 s on 32 vCPUs (Intel Xeon)."]}